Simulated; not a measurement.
{"property": "local vibrational modes of a defect", "host": "β-Si₃N₄", "formula": "Si3N4", "defect": "O on a site of N paired with a vacancy of Si", "symbol": "O_N–v_Si", "charge": "-3", "space_group_of_the_host": "P6_3/m", "series": ["Local modes of O on a site of N paired with another defect, in β-Si₃N₄", "Local modes of O_N–v_Si in β-Si₃N₄, by charge", "Local modes of O_N–v_Si(-3) across hosts"], "method": "Every value is calculated by DFT, and not measured, in the plane-wave PAW program VASP 6.6.1, and is in the meta-GGA r²SCAN unless it's under another method's name. The cell has 84 sites, on the lattice of r²SCAN in our DFT code, with one mean-value k-point, a cutoff of 500 eV and the PAW files N_GW_new, O_GW_new and Si. Its charge has a uniform background, and its forces no correction for that. Each run began with a rough one in PBEsol, from neutral atoms, whose mismatch in charge can set off a BRMIX warning there. The form and spin that it starts from were the lowest at this charge in HSE06, in a search of many sites, shapes and spins in our DFT code, on an earlier build, in which this charge is stable for some Fermi levels. That leaves out states whose carrier spreads into the host's bands. Such a search misses a lower form in about 4% of cases. r²SCAN relaxed that start, and moved the light atom (O#1) by ±0.02 Å along three axes. The other force constants began as the perfect supercell's in r²SCAN, with guessed springs for new bonds. Those that a local mode needs were then calculated, by further moves along it, until at least 95% of it lay along calculated moves. That analysis is by our own code. To compare methods, the screened hybrid HSE06 and the GGAs PBEsol and RPBE were each set to relax the defect in that cell, and to move it there along the highest of those modes, up to three (only the highest of a degenerate set), allowing for a small change in their shape. All keep that one lattice. Each method's own would change its values. There is no dispersion term, spin–orbit coupling, temperature or zero-point expansion of the lattice.", "lab_check": "For modes of heavier atoms, r²SCAN passed a check against 45 measured lines in semiconductors, with none in an oxide. It found no mode for one. Its harmonic values of the rest were 2.0% off on average and 9% at worst, and its changes between defects in one host were 8% off, with the right sign in 269 of the 270 that were over 3%. HSE06 was about 2% off, and PBEsol and RPBE 3 to 4% too low. Over both H and heavier atoms, 45 isotope shifts were 4.6% off. Most of the measured lines were read in abstracts, reviews and tables, and no mode in a gap of the host's bands was among them.", "known_error": "In 95 defects in oxides, nitrides and other crystals with wide gaps, a cell of about twice this size changed local modes by 0.5% on average and 2.6% at most, but for one that relaxed otherwise. A 2×2×2 k-mesh changed those of about 120 defects by 0.2% on average and 3% at most. Harder PAW files at 950 eV changed 115 defects' modes by 0.5% on average and 7% at most. Moving every atom changed three defects' by at most 0.2%. A mode near a band's edge can count as local in one cell and not in another, and one can be missed if it's weakly localised, above all in a gap, or if it lies mostly on a displaced neighbour. Under 1,000 cm⁻¹ HSE06's values, which come from its forces, are now and then rough. ", "definitions": "A local mode here lies outside the perfect crystal's phonon bands (over 1% above their top, or in a gap and 2.5% clear of them), and has at least 30% of its kinetic energy on the light atoms and their neighbours. The defect's other atoms may have modes of their own, which are given apart, and only where they were calculated and lie over 2% above the bands. The point group is that of the atoms within about 3 Å of the defect, to 0.05 Å. Modes that it makes degenerate are given as one, at their mean, since the cell's shape and its k-points can split them, and can lower the point group too. Wavenumbers are harmonic unless they're called anharmonic, and are for each element's commonest isotope. Whether a mode shows in infrared absorption or Raman scattering isn't calculated. A light atom's force constants and own wavenumbers are with every other atom held, along its three principal axes, and aren't lines of a spectrum. Its quartiles are those of the wavenumbers among which its kinetic energy along that axis is shared once all atoms move. Inside the host's bands these are rough, since they rest mostly on the perfect crystal's force constants, and are no sharp lines. A small v is a vacancy.", "notes": ["The partly guessed force constants suggest a further mode above the host's bands, on the defect's other atoms, and higher than the local modes. It wasn't calculated, and may be false."], "structure_in_r²SCAN": {"shape": "One O lies on a 3-fold site of N, with 2 Si at 1.62 to 1.63 Å. A 4-fold site of Si is empty, 1.95 Å from the O.", "point_group": "Cs", "atoms_Å": {"O#1": "0.000 0.000 0.000", "Si#2": "-1.175 1.120 0.005", "Si#3": "-0.004 -1.626 0.008"}, "largest_force_left_eV/Å": 0.005}, "electrons_in_r²SCAN": {"net_spin_μB": 0, "least_gap_within_one_spin_at_the_k_point_eV": 4.5, "energies_of_other_net_spins_above_it_unrelaxed_eV": {"2 μB": 4.76}}, "top_of_the_host's_phonon_bands_in_r²SCAN": "1121 cm⁻¹, from the force constants of a perfect cell of 168 sites. Those lack the long-range field of the longest longitudinal optical waves, which may lie higher, or in a gap. Without that field a gap among the optical bands can also close, and a mode in it then isn't listed.", "local_modes": [{"r²SCAN_wavenumber_cm⁻¹": 758, "degeneracy": 1, "lies": "in the gap between the host's phonon bands, from 735 to 854 cm⁻¹, but so near them that the longest longitudinal optical waves, which the cell lacks, may reach it", "shares_of_its_kinetic_energy": {"Si#3": 0.23, "Si#2": 0.21, "O#1": 0.15}, "moves_for_a_longest_of_1": {"O#1": "0.92 0.39 -0.01", "Si#2": "-0.68 0.59 0.02", "Si#3": "0.09 -0.93 0.00"}, "changes_of_bonds_with_those_moves": {"O#1–Si#2": 1.29, "O#1–Si#3": 1.33}, "isotopes_in_r²SCAN": [{"change": "¹⁸O in place of ¹⁶O at O#1", "no_value": "It then mixes with other modes, or no longer counts as local."}], "by_method_cm⁻¹": {"r²SCAN": 758, "HSE06": 762, "PBEsol": 747, "RPBE": 748}, "methods'_range_as_%_of_their_mean": 2.0}], "light_atoms_in_r²SCAN": [{"atom": "O#1", "neighbours_Å": {"Si#2": 1.623, "Si#3": 1.626}, "angle_between_them_°": 133, "principal_axes": [{"axis": "-0.39 0.92 0.00", "force_constant_eV/Å²": 50.4, "own_wavenumber_cm⁻¹": 925, "quartiles_cm⁻¹": [950, 1000, 1070]}, {"axis": "0.92 0.39 -0.01", "force_constant_eV/Å²": 16.0, "own_wavenumber_cm⁻¹": 522, "quartiles_cm⁻¹": [290, 490, 680]}, {"axis": "0.01 0.00 1.00", "force_constant_eV/Å²": 6.98, "own_wavenumber_cm⁻¹": 344, "quartiles_cm⁻¹": [270, 310, 370]}]}], "bonds_by_method_Å": {"mean from O#1 to Si#2 and Si#3": {"r²SCAN": 1.625, "HSE06": 1.623, "PBEsol": 1.631, "RPBE": 1.634}}, "host_crystal": {"primitive_cell_Å": ["0.0000 0.0000 -2.9061", "3.8027 -6.5865 0.0000", "-7.6055 0.0000 0.0000"], "supercell_matrices": {"84 sites": [[2, 1, 0], [2, -1, -1], [-2, 0, -1]]}}, "run_times": ["r²SCAN relaxation, force constants and local modes, in VASP, in the small cell (83 atoms): 1,623 s on 16 vCPUs (Intel Xeon).", "HSE06 relaxation and displacements, in VASP, in the small cell (83 atoms): 531 s on 16 vCPUs (Intel Xeon).", "PBEsol relaxation and displacements, in VASP, in the small cell (83 atoms): 357 s on 16 vCPUs (AMD EPYC).", "RPBE relaxation and displacements, in VASP, in the small cell (83 atoms): 218 s on 16 vCPUs (AMD EPYC).", "r²SCAN single point at another spin, in VASP, in the small cell (83 atoms): 160 s on 16 vCPUs (Intel Xeon)."]}